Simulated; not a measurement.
{"formula": "Sr3Lu4O9", "space_group": "R3", "property": "elastic stiffness", "method": {"name": "r²SCAN, from the stresses under strains of about 1% with the atoms relaxed, at 0 K", "program": "dft", "known_error": "In our tests of r²SCAN on semiconductors and insulators without moments, the bulk modulus was typically 6% from the measured one (167 crystals), and the shear modulus 4%, mostly too high (57)."}, "notes": ["The constants are the independent ones, in Voigt's notation, with x along a and y in the plane of a and b.", "The first three moduli are a polycrystal's, as Hill's means of Reuss's and Voigt's bounds, and they give the sound speeds and the Debye temperature. The hydrostatic bulk modulus is a single crystal's, in the limit of zero pressure. The minimum conductivity is Cahill's estimate of what vibrations alone would carry in the same solid fully disordered, at high temperature, and isn't the crystal's.", "An elastically stable crystal can still have unstable vibrations.", "The remaining notes are on the crystal's structure and ground state.", "The gap in r²SCAN is typically 20 to 30% too narrow, by our tests."], "values": {"bulk_modulus_GPa": 127, "shear_modulus_GPa": 57.4, "young_modulus_GPa": 150, "poisson_ratio": 0.3, "elastically_stable": true, "elastic_constants_GPa": {"C11": 221, "C12": 103, "C13": 62.8, "C33": 245, "C44": 43.7, "C14": 0.7, "C15": -4.2}, "density_g_per_cm3": 7.5, "hydrostatic_bulk_modulus_GPa": 127, "bulk_modulus_bounds_GPa": [127, 127], "shear_modulus_bounds_GPa": [55.0, 59.8], "universal_anisotropy_index": 0.44, "bulk_over_shear_modulus": 2.22, "young_moduli_along_x_y_z_GPa": [167, 167, 220], "linear_compressibilities_along_x_y_z_per_TPa": [2.54, 2.54, 2.78], "longitudinal_sound_speed_km_per_s": 5.21, "transverse_sound_speed_km_per_s": 2.77, "mean_sound_speed_km_per_s": 3.09, "debye_temperature_K": 371, "minimum_lattice_thermal_conductivity_W_per_m_K": 0.97}, "structure": {"cell": {"a": 5.862, "c": 24.71}, "sites": [["Sr", "3a", 0, 0, 0], ["Sr", "3a", 0, 0, 0.1704], ["Sr", "3a", 0, 0, 0.568], ["Lu", "3a", 0, 0, 0.3047], ["Lu", "3a", 0, 0, 0.4296], ["Lu", "3a", 0, 0, 0.743], ["Lu", "3a", 0, 0, 0.8685], ["O", "9b", 0.0218, 0.6133, 0.0351], ["O", "9b", 0.0821, 0.3449, 0.4775], ["O", "9b", 0.0875, 0.7491, 0.9188]], "relaxed_in": "r²SCAN", "starting_structure": "a guess, made by putting other elements into another crystal's structure, and relaxing or resizing it with learned potentials"}, "ground_state": {"method": "r²SCAN", "program": "dft", "energy_above_hull_meV_per_atom": 53, "magnetic_order": "none"}, "run_times": {"this_property": ["r²SCAN relaxation in a fixed cell for the elastic constants, 5 runs (16 atoms, 81 k-points): from 10 s (1 step) to 35 s (4 steps) on 16 vCPUs (AMD EPYC), summing to 2.4 min."]}}